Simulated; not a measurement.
{"material": "I4/m Ti₅Se₄(110) on P4/nmm BiOI(001)", "family": "metals on semiconductors and insulators", "design": {"substrate": "BiOI", "film": "Ti5Se4", "fit": 1}, "method": "One abrupt interface between two stoichiometric slabs in vacuum, at 0 K, with the film strained to the substrate. Indices are on the axes of each space group's standard setting. Each crystal was relaxed beforehand in r²SCAN+rVV10 in VASP. The learned potential PET-MAD ranked its faces and endings, and with D3 chose the arrangement, and but for magnetic metals and some other magnets set the film's thinning and inner displacements and each slab's far face, which DFT holds as they are. r²SCAN+rVV10 in our DFT code (PAW, 480 eV, dipole correction) relaxed up to 6 Å on each side of the interface, and the same atoms of each slab alone, for up to three pairs of endings. The values are those of the pair with the highest work of separation less the cost of its two cuts, which is the potential's less what the bare slabs gain in DFT. Band edges are those of the unstrained bulk crystals in HSE06, plus any spin–orbit shift, lined up by the atoms' potentials in each slab's middle, and followed to the interface along any field there. The spin–orbit shifts of BiOI are HSE06's own, on that build. They're how far the whole zone's edges move, against the mean potential, when the coupling is turned on.", "check_against_measurements": {"summary": "The barriers were compared with published measurements on 249 pairs, whatever face was measured and with a pair's two barriers related by its measured gap, and were 0.45 eV off for electrons and 0.53 for holes (root mean square), with the largest misses on wide gaps. Their differences between two substrates under one metal beat predicting none, though for electrons only narrowly without the gaps of over 5 eV, but those between two metals on one substrate didn't: they were 0.44 eV off against 0.38, though 70% of those measured at 0.2 eV or more had the right sign. The works were compared with those of 62 pairs, mostly from liquid drops on ceramics or glass and then raised by 28% (the median by which the solid metals' calculated surface energies exceed their liquids' measured surface tensions), and were 0.76 J/m² too high on average, most of all on nitrides, SiC and diamond, and their differences were worse than predicting none (1.04 against 0.54 J/m²). The dipole is unchecked. Where two metals' barriers were calculated to differ by 0.65 eV or more, the measured difference was typically a third of that, so a ranking of metals is the calculation's, and may not hold in real contacts. The 25 electron barriers that were calculated at 0.6 eV or less, with 1.5 eV or more for holes, were 0.5 eV too low on average. About a fifth of the library was added after this comparison: most of its magnets, ordered alloys and semimetals, every crystal of over 24 atoms, and those with Pr, Nd or a noble gas. Eleven electron barriers with those metals, seven of them Cr's, were then 0.77 eV off, or 0.43 without Cr on BN, which was 2.2 eV too low. Three more were stopped unfinished.", "properties": {"electron barrier": {"bar": "missed, with an error in a change of substrate of 0.63 eV, against a bar of 0.40 and 1.31 for predicting no change", "least_change_taken_as_resolved": "0.65 eV"}, "hole barrier": {"bar": "missed, with an error in a change of substrate of 0.80 eV, against a bar of 0.40 and 1.71 for predicting no change", "least_change_taken_as_resolved": "0.8 eV"}}, "failed": {"a barrier's change between two metals on one substrate": "an error of 0.44 eV, against a bar of 0.40 and 0.38 for predicting no change", "work of separation": "an error in a change of 1.04 J/m², against a bar of 0.45 and 0.54 for predicting no change"}}, "known_limit": "Against measurements of liquid metals on crystals with a gap, this method's works of separation did worse than predicting no change. They are those of ideal, clean faces, and can be many times the measured ones, above all on diamond, SiC and nitrides.", "warnings": ["Nothing tests how far the two crystals would react in time, or whether this interface could be grown. Other faces, endings or oxygen contents can give very different values."], "caution": "Some of these results are doubtful; see the notes after them.", "substrate": {"formula": "BiOI", "space_group": "P4/nmm", "lattice_lengths_A": [3.995, 3.995, 9.234], "face": "(001)", "cells_in_the_ending": 1, "outer_planes_before_relaxing": "I, Bi at 1.8 Å", "on_the_relaxed_bare_face": "each element's outermost atom lies at a depth of 0.0 Å for I, 1.9 Å for Bi and 3.1 Å for O", "hse06_gap_eV": 1.89, "r2scan_rvv10_gap_without_spin_orbit_coupling_eV": 1.91, "spin_orbit_coupling_included": true, "bare_ionisation_energy_eV": 6.88, "bare_electron_affinity_eV": 4.99}, "film": {"formula": "Ti5Se4", "space_group": "I4/m", "lattice_lengths_A": [9.658, 9.658, 3.485], "face": "(110)", "cells_in_the_ending": 1, "outer_planes_before_relaxing": "TiSe, Se at 0.8 Å, Ti at 1.8 Å, Ti at 2.3 Å", "on_the_relaxed_bare_face": "each element's outermost atom lies at a depth of 0.0 Å for Se and 0.4 Å for Ti", "note": "The lattice lengths are the unstrained crystal's, and the bare levels the strained film's.", "bare_work_function_eV": 3.7}, "fit": "5 cells of Ti₅Se₄(110) on 8 of BiOI(001), with [1-13] along [120], in 127.7 Å² and 186 atoms; the film is strained by +4.6% and +2.5% in the plane and −2.1% along its normal", "values": {"electron_barrier_eV": null, "hole_barrier_eV": null, "work_of_separation_J_per_m2": 0.34, "shortest_distance_across_A": 3.28, "interface_dipole_eV": null}, "standard_errors": {"electron_barrier_eV": null, "hole_barrier_eV": null, "interface_dipole_eV": null}, "definitions": {"electron_barrier_eV": "The substrate's conduction edge less the Fermi level.", "hole_barrier_eV": "The Fermi level less the substrate's valence edge.", "work_of_separation_J_per_m2": "The energy to part the interface into two relaxed slabs, with the film still strained.", "shortest_distance_across_A": "The shortest distance between an atom of the substrate and one of the film.", "interface_dipole_eV": "How far joining raises the film's levels against the substrate's, from where a common vacuum level puts them.", "standard_errors": "Rough allowances for tied endings, a field in a slab, charge in r²SCAN's bands or a semimetal's gap on the k-mesh. They aren't statistical, and leave out the method's own error."}, "search": ["the learned potential PET-MAD, with D3's dispersion, relaxed 32 placings, and has a work of separation of 0.55 J/m² for this one", "BiOI ends, before relaxing and in one cell of its face, in I, Bi at 1.8 Å", "Ti₅Se₄ ends, before relaxing and in one cell of its face, in TiSe, Se at 0.8 Å, Ti at 1.8 Å, Ti at 2.3 Å"], "other_endings": [], "bonding": "shortest distance across 3.28 Å (Ti–I, the film's atom first); contacts within 1.17 times their covalent radii and 0.7 Å of both atoms' shortest: Ti–I 3.1 per nm² at 3.28–3.29 Å", "structure": {"cell_A": [[3.995, 7.99, 0.0], [-11.984, 7.99, 0.0], [0.0, 0.0, 43.2]], "symbols": "I Bi O O Bi I I Bi O O Bi I I Bi O O Bi I I Bi O O Bi I I Bi O O Bi I I Bi O O Bi I I Bi O O Bi I I Bi O O Bi I I Bi O O Bi I I Bi O O Bi I I Bi O O Bi I I Bi O O Bi I I Bi O O Bi I I Bi O O Bi I I Bi O O Bi I I Bi O O Bi I Se Ti Se Ti Ti Ti Se Ti Se Se Ti Se Ti Ti Ti Se Ti Se Se Ti Se Ti Ti Ti Se Ti Se Se Ti Se Ti Ti Ti Se Ti Se Se Ti Se Ti Ti Ti Se Ti Se Se Ti Se Ti Ti Ti Se Ti Se Se Ti Se Ti Ti Ti Se Ti Se Se Ti Se Ti Ti Ti Se Ti Se Se Ti Se Ti Ti Ti Se Ti Se Se Ti Se Ti Ti Ti Se Ti Se", "substrate_atoms": 96, "positions_from_the_learned_potential_A": [[-5.99, 7.99, 6.88], [-7.99, 9.98, 8.73], [-7.99, 7.99, 9.95], [-5.99, 9.99, 9.95], [-5.99, 7.99, 11.17], [-7.99, 9.99, 13.01], [-5.99, 7.99, 16.12], [-7.99, 9.99, 17.96], [-7.97, 8.0, 19.22], [-6.0, 10.01, 19.2], [-5.97, 7.99, 20.37], [-8.22, 10.14, 22.64], [-5.99, 11.99, 6.88], [-7.99, 13.98, 8.73], [-7.99, 11.98, 9.95], [-5.99, 13.98, 9.95], [-5.99, 11.98, 11.17], [-7.99, 13.98, 13.01], [-5.99, 11.98, 16.12], [-7.99, 13.98, 17.96], [-7.98, 11.97, 19.21], [-5.97, 13.99, 19.21], [-6.0, 12.0, 20.37], [-7.91, 14.0, 22.27], [-2.0, 4.0, 6.88], [-4.0, 5.99, 8.73], [-4.0, 3.99, 9.95], [-2.0, 5.99, 9.95], [-2.0, 3.99, 11.17], [-3.99, 5.99, 13.01], [-2.0, 3.99, 16.12], [-3.99, 5.99, 17.96], [-4.0, 3.97, 19.23], [-2.0, 5.98, 19.22], [-1.99, 3.99, 20.37], [-3.94, 5.96, 22.33], [-2.0, 7.99, 6.88], [-4.0, 9.98, 8.73], [-4.0, 7.99, 9.95], [-2.0, 9.99, 9.95], [-2.0, 7.99, 11.17], [-3.99, 9.99, 13.01], [-2.0, 7.99, 16.12], [-3.99, 9.99, 17.96], [-3.98, 7.98, 19.19], [-1.99, 9.99, 19.24], [-2.01, 7.99, 20.39], [-4.11, 10.06, 22.18], [-5.99, 4.0, 6.88], [-7.99, 5.99, 8.73], [-4.0, 11.98, 9.95], [-5.99, 5.99, 9.95], [-5.99, 3.99, 11.17], [-7.99, 5.99, 13.01], [-5.99, 3.99, 16.12], [-7.99, 5.99, 17.96], [-3.98, 12.02, 19.21], [-5.98, 5.99, 19.23], [-5.99, 4.0, 20.38], [-7.86, 6.24, 22.44], [-9.99, 7.99, 6.88], [-0.0, 1.99, 8.73], [3.99, 7.99, 9.95], [-9.99, 9.99, 9.95], [-9.99, 7.99, 11.17], [0.0, 2.0, 13.01], [-9.99, 7.99, 16.12], [0.0, 2.0, 17.96], [-7.99, 15.97, 19.19], [-9.98, 9.98, 19.19], [-10.0, 8.0, 20.38], [-0.1, 1.91, 22.13], [2.0, 4.0, 6.88], [-0.0, 5.99, 8.73], [-0.0, 3.99, 9.95], [2.0, 5.99, 9.95], [2.0, 3.99, 11.17], [0.0, 5.99, 13.01], [2.0, 3.99, 16.12], [0.0, 5.99, 17.96], [-0.02, 4.0, 19.21], [2.0, 5.98, 19.19], [-9.98, 11.98, 20.38], [0.23, 5.83, 22.43], [2.0, 7.99, 6.88], [-0.0, 9.98, 8.73], [-0.0, 7.99, 9.95], [-2.0, 2.0, 9.95], [2.0, 7.99, 11.17], [0.0, 9.99, 13.01], [2.0, 7.99, 16.12], [0.0, 9.99, 17.96], [-0.03, 7.98, 19.23], [-2.03, 1.99, 19.21], [2.02, 7.97, 20.38], [-0.12, 9.76, 22.66], [-8.52, 10.71, 36.32], [-3.82, 13.06, 35.96], [-4.72, 10.61, 35.55], [-6.92, 9.51, 34.61], [-9.81, 10.06, 34.07], [-5.51, 12.21, 33.65], [-7.72, 11.11, 32.72], [-8.63, 8.66, 32.02], [-3.96, 10.99, 31.91], [-7.72, 9.12, 29.66], [-3.03, 11.46, 29.56], [-5.56, 12.21, 28.87], [-7.77, 11.1, 27.9], [-9.03, 8.46, 27.46], [-4.72, 10.58, 27.04], [-6.93, 9.46, 26.05], [-9.39, 10.23, 25.44], [-4.79, 12.51, 25.33], [1.87, 5.91, 36.32], [-9.41, 8.26, 35.96], [-6.31, 13.81, 35.55], [-8.52, 12.71, 34.61], [0.58, 5.27, 34.07], [-11.1, 7.42, 33.65], [2.67, 6.32, 32.72], [1.76, 3.87, 32.02], [-5.55, 14.18, 31.91], [-9.29, 12.32, 29.66], [-8.64, 6.67, 29.55], [-7.14, 15.41, 28.84], [2.63, 6.3, 27.89], [1.38, 3.69, 27.48], [-6.33, 13.81, 26.97], [-8.55, 12.7, 25.98], [0.89, 5.52, 25.44], [-10.34, 7.8, 25.24], [0.27, 9.11, 36.32], [0.98, 3.47, 35.96], [0.08, 1.02, 35.55], [1.86, 7.91, 34.61], [-1.02, 8.47, 34.07], [-0.72, 2.63, 33.65], [1.07, 9.51, 32.72], [0.16, 7.06, 32.02], [-11.15, 9.39, 31.91], [1.1, 7.52, 29.67], [-10.23, 9.87, 29.55], [-0.72, 2.62, 28.85], [1.06, 9.49, 27.93], [-0.22, 6.87, 27.48], [0.09, 1.05, 26.96], [1.85, 7.92, 25.99], [-0.64, 8.72, 25.48], [0.09, 3.05, 25.3], [-5.32, 4.32, 36.32], [-0.62, 6.67, 35.96], [-1.52, 4.22, 35.55], [-3.73, 3.12, 34.61], [-2.62, 11.66, 34.07], [-2.31, 5.82, 33.65], [-4.52, 4.72, 32.72], [-1.43, 10.26, 32.02], [-0.76, 4.6, 31.91], [-0.49, 10.73, 29.69], [0.18, 5.07, 29.56], [-2.33, 5.81, 28.89], [-4.57, 4.73, 27.96], [-1.82, 10.04, 27.54], [-1.5, 4.25, 26.99], [-3.73, 3.14, 26.1], [-2.26, 11.83, 25.64], [-1.62, 6.26, 25.34], [-6.92, 7.51, 36.32], [-2.22, 9.86, 35.96], [-3.12, 7.42, 35.55], [-5.33, 6.32, 34.61], [-8.21, 6.87, 34.07], [-3.91, 9.02, 33.65], [-6.12, 7.92, 32.72], [-7.03, 5.46, 32.02], [-2.36, 7.79, 31.91], [-6.12, 5.93, 29.69], [-1.42, 8.26, 29.57], [-3.94, 9.0, 28.92], [-6.16, 7.89, 27.95], [-7.45, 5.27, 27.51], [-3.14, 7.41, 27.05], [-5.37, 6.3, 26.04], [-7.86, 6.99, 25.46], [-3.14, 9.37, 25.37]], "relaxed_positions_A": [[-5.99, 7.99, 6.88], [-7.99, 9.98, 8.73], [-7.99, 7.99, 9.95], [-5.99, 9.99, 9.95], [-5.99, 7.99, 11.17], [-7.99, 9.99, 13.01], [-5.99, 7.99, 16.12], [-7.99, 9.99, 17.96], [-7.97, 8.01, 19.19], [-6.0, 10.01, 19.18], [-5.98, 7.98, 20.38], [-8.15, 10.11, 22.48], [-5.99, 11.99, 6.88], [-7.99, 13.98, 8.73], [-7.99, 11.98, 9.95], [-5.99, 13.98, 9.95], [-5.99, 11.98, 11.17], [-7.99, 13.98, 13.01], [-5.99, 11.98, 16.12], [-7.99, 13.98, 17.96], [-7.97, 11.98, 19.19], [-5.97, 13.99, 19.18], [-6.0, 11.99, 20.37], [-7.95, 14.01, 22.23], [-2.0, 4.0, 6.88], [-4.0, 5.99, 8.73], [-4.0, 3.99, 9.95], [-2.0, 5.99, 9.95], [-2.0, 3.99, 11.17], [-3.99, 5.99, 13.01], [-2.0, 3.99, 16.12], [-3.99, 5.99, 17.96], [-4.0, 3.98, 19.2], [-2.0, 5.98, 19.2], [-1.99, 3.99, 20.37], [-3.97, 5.98, 22.28], [-2.0, 7.99, 6.88], [-4.0, 9.98, 8.73], [-4.0, 7.99, 9.95], [-2.0, 9.99, 9.95], [-2.0, 7.99, 11.17], [-3.99, 9.99, 13.01], [-2.0, 7.99, 16.12], [-3.99, 9.99, 17.96], [-3.99, 7.99, 19.18], [-1.99, 9.99, 19.21], [-2.01, 7.99, 20.39], [-4.08, 10.05, 22.14], [-5.99, 4.0, 6.88], [-7.99, 5.99, 8.73], [-4.0, 11.98, 9.95], [-5.99, 5.99, 9.95], [-5.99, 3.99, 11.17], [-7.99, 5.99, 13.01], [-5.99, 3.99, 16.12], [-7.99, 5.99, 17.96], [-3.98, 12.01, 19.19], [-5.98, 6.0, 19.2], [-5.99, 4.0, 20.38], [-7.91, 6.17, 22.33], [-9.99, 7.99, 6.88], [-0.0, 1.99, 8.73], [3.99, 7.99, 9.95], [-9.99, 9.99, 9.95], [-9.99, 7.99, 11.17], [0.0, 2.0, 13.01], [-9.99, 7.99, 16.12], [0.0, 2.0, 17.96], [-7.99, 15.97, 19.17], [-9.98, 9.98, 19.16], [-10.0, 8.0, 20.39], [-0.07, 1.92, 22.1], [2.0, 4.0, 6.88], [-0.0, 5.99, 8.73], [-0.0, 3.99, 9.95], [2.0, 5.99, 9.95], [2.0, 3.99, 11.17], [0.0, 5.99, 13.01], [2.0, 3.99, 16.12], [0.0, 5.99, 17.96], [-0.02, 4.0, 19.18], [2.0, 5.98, 19.16], [-9.98, 11.98, 20.39], [0.17, 5.85, 22.33], [2.0, 7.99, 6.88], [-0.0, 9.98, 8.73], [-0.0, 7.99, 9.95], [-2.0, 2.0, 9.95], [2.0, 7.99, 11.17], [0.0, 9.99, 13.01], [2.0, 7.99, 16.12], [0.0, 9.99, 17.96], [-0.02, 7.98, 19.19], [-2.03, 1.99, 19.18], [2.01, 7.97, 20.39], [-0.07, 9.81, 22.5], [-8.47, 10.73, 36.35], [-3.77, 13.08, 35.98], [-4.67, 10.63, 35.57], [-6.88, 9.53, 34.63], [-9.76, 10.09, 34.09], [-5.46, 12.23, 33.67], [-7.67, 11.13, 32.74], [-8.58, 8.68, 32.04], [-3.91, 11.01, 31.93], [-7.68, 9.14, 29.66], [-3.02, 11.46, 29.53], [-5.53, 12.22, 28.86], [-7.71, 11.12, 27.89], [-9.02, 8.46, 27.46], [-4.78, 10.55, 27.02], [-6.95, 9.44, 26.04], [-9.4, 10.24, 25.51], [-4.79, 12.51, 25.33], [1.91, 5.94, 36.35], [-9.36, 8.29, 35.98], [-6.27, 13.83, 35.57], [-8.48, 12.73, 34.63], [0.62, 5.29, 34.09], [-11.06, 7.44, 33.67], [2.72, 6.34, 32.74], [1.81, 3.89, 32.04], [-5.51, 14.21, 31.93], [-9.26, 12.34, 29.66], [-8.63, 6.68, 29.51], [-7.11, 15.42, 28.83], [2.68, 6.33, 27.9], [1.38, 3.69, 27.48], [-6.39, 13.78, 26.95], [-8.58, 12.69, 26.0], [0.9, 5.5, 25.51], [-10.34, 7.8, 25.24], [0.31, 9.13, 36.35], [1.02, 3.49, 35.98], [0.12, 1.05, 35.57], [1.91, 7.94, 34.63], [-0.97, 8.49, 34.09], [-0.67, 2.65, 33.67], [1.12, 9.54, 32.74], [0.21, 7.08, 32.04], [-11.1, 9.41, 31.93], [1.14, 7.54, 29.66], [-10.21, 9.87, 29.51], [-0.7, 2.64, 28.85], [1.11, 9.52, 27.92], [-0.23, 6.89, 27.48], [0.03, 1.02, 26.94], [1.83, 7.91, 26.0], [-0.65, 8.7, 25.54], [0.07, 3.04, 25.31], [-5.28, 4.34, 36.35], [-0.58, 6.69, 35.98], [-1.47, 4.24, 35.57], [-3.68, 3.14, 34.63], [-2.57, 11.68, 34.09], [-2.27, 5.84, 33.67], [-4.48, 4.74, 32.74], [-1.39, 10.28, 32.04], [-0.72, 4.62, 31.93], [-0.46, 10.74, 29.69], [0.19, 5.08, 29.52], [-2.3, 5.82, 28.88], [-4.51, 4.75, 27.96], [-1.81, 10.04, 27.53], [-1.57, 4.22, 26.97], [-3.77, 3.13, 26.08], [-2.27, 11.83, 25.66], [-1.61, 6.25, 25.33], [-6.88, 7.53, 36.35], [-2.17, 9.88, 35.98], [-3.07, 7.44, 35.57], [-5.28, 6.34, 34.63], [-8.16, 6.89, 34.09], [-3.86, 9.04, 33.67], [-6.07, 7.94, 32.74], [-6.98, 5.49, 32.04], [-2.31, 7.81, 31.93], [-6.09, 5.94, 29.68], [-1.4, 8.27, 29.53], [-3.91, 9.02, 28.91], [-6.1, 7.92, 27.95], [-7.45, 5.28, 27.5], [-3.2, 7.39, 27.03], [-5.38, 6.29, 26.06], [-7.86, 6.99, 25.52], [-3.15, 9.38, 25.36]], "largest_force_eV_per_A": 0.031}, "notes_on_the_results": {"warnings": ["The Fermi level has reached r²SCAN's own conduction band, whose carriers hold it back, so the barriers are less sure. The edges are read just behind the relaxed atoms.", "The comparison with measurements had no search of the whole zone, and took every spin–orbit shift from r²SCAN, so it doesn't test how the edges of BiOI are found here."], "why_null": "Values of electron_barrier_eV, hole_barrier_eV and interface_dipole_eV that aren't known to be sound are left out."}, "run_times": ["structure search with the learned potential PET-MAD and D3 (186 atoms): 221 s on 16 vCPUs (Intel Xeon).", "r²SCAN+rVV10 potentials and edges of a bulk crystal in our DFT code (6 atoms): 7 s on 16 vCPUs (AMD EPYC).", "HSE06 band edges of a bulk crystal in our DFT code (6 atoms): 9 s on 16 vCPUs (Intel Xeon).", "r²SCAN+rVV10 relaxation of a slab in our DFT code, 3 runs (90 to 186 atoms): 49 to 1,427 s each on 16 vCPUs (AMD EPYC).", "r²SCAN+rVV10 single point of a slab in our DFT code, 3 runs (90 to 186 atoms): 72 to 621 s each on 16 vCPUs (AMD EPYC, Intel Xeon).", "HSE06 band edges of BiOI, at listed points and over the zone, in our DFT code (6 atoms): 17 s on 16 vCPUs (Intel Xeon).", "HSE06 band edges of BiOI over the zone, without and with spin–orbit coupling, each started from r²SCAN, in our DFT code (6 atoms): 41 s on 16 vCPUs (Intel Xeon)."]}